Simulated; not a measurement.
{"property": "energy of slip along a plane", "host": "Cu3Ge", "host_structure": "D0a", "slip": "slip by [0 1 0] on (2 0 1)", "series": ["The slip by [0 1 0] on (2 0 1) in D0a crystals", "Slip in D0a Cu3Ge"], "definition": "It's the generalised stacking-fault energy: the excess over the perfect crystal, for each unit of area, as the crystal above a plane slips on that below. Its highest value is the unstable fault energy, and isn't a dislocation's Peierls barrier. On the straight path the atoms and the cell relax only along the normal. Its second half mirrors its first. On the free path they also relax sideways, at right angles to the vector. No atom relaxes along the vector, and the plane keeps its smallest cell, so a lower route may exist. This slip was chosen for its wide gap and short vector, and needn't be one that the crystal uses. Where the plane has unlike gaps between its layers of atoms, the curve is for one of them, which the structure shows.", "method": "r²SCAN, with plane waves and PAW, in a leaning periodic cell of 80 atoms with no vacuum, and one slip plane in its 23 Å. The learned potential PET-MAD mapped 165 shifts, up to 1.5 Å to either side of the straight path, in each of 2 gaps between atomic planes, and chose the gap. Its lowest route gave the free path's starts. The plane waves faded out smoothly about a cutoff of 450 eV, with Gaussian smearing of 0.2 eV, and energies are taken to zero width. It was relaxed on 8×3×1 k-points, and its energy is on 14×6×2 (generalised). The DFT code's search for lower electronic states ran on each final structure, on the coarser mesh, and included magnetic ones. PBEsol, RPBE and LDA repeated the highest points as single points on r²SCAN's structures, at 360, 360 and 360 eV. The structures were scaled by 0.996 for PBEsol, 1.026 for RPBE and 0.985 for LDA, which brings the pure host to that functional's own volume. There is no spin–orbit coupling, and no vibration or temperature. Neighbours are listed out to 3.12 Å, or to 1.22 times the nearest one's distance if that is more.", "known_errors": "The energy of slip hasn't been checked against measurements. Cells half as long again moved six curves' tops by 0.3% on average. A search on a wider grid, with about four times the points, found no lower unbroken path for any of 20 curves drawn at random.", "geometry_r2SCAN": {"vector_in_the_printed_cells_ang": [-4.17, 0.0, 0.0], "its_length_ang": 4.17, "gap_between_the_atomic_planes_ang": 1.472}, "straight_path": {"highest_energy_mJ_per_m2": {"r2SCAN": 1174, "PBEsol": 1302, "RPBE": 957, "LDA": 1345}, "agreement": "The methods agree on the sign. They span 388, or 32% of their mean size.", "its_share_of_the_vector": 0.5, "steepest_slope_r2SCAN_GPa": 10.32, "curve_r2SCAN": {"share_of_the_vector": [0.062, 0.125, 0.188, 0.25, 0.312, 0.375, 0.438, 0.5], "energy_mJ_per_m2": [96.9, 319, 581, 825, 1036, 1127, 1164, 1174], "restoring_stress_GPa": [6.94, 9.78, 10.32, 7.29, 5.23, 2.23, 0.84, 0.0], "expansion_along_the_normal_ang": [0.02, 0.07, 0.15, 0.34, 0.52, 0.68, 0.77, 0.79], "shortest_distance_across_the_plane_ang": ["Ge–Cu 2.40", "Ge–Cu 2.33", "Ge–Cu 2.31", "Cu–Ge 2.34", "Ge–Cu 2.34", "Ge–Cu 2.36", "Cu–Ge 2.37", "Cu–Ge 2.37"]}, "at_the_highest_point_r2SCAN": {"on_the_coarser_mesh_mJ_per_m2": 1189, "nearest_inequivalent_atoms": [{"element": "Cu", "height_ang": -1.88, "neighbours_ang": "2 Cu at 2.527, 2 Cu at 2.559, 2 Ge at 2.576, 1 Cu at 2.609, 2 Cu at 2.618, 1 Ge at 2.668", "bader_charge_e": 0.05}, {"element": "Ge", "height_ang": -1.79, "neighbours_ang": "2 Cu at 2.500, 2 Cu at 2.535, 1 Cu at 2.576, 1 Cu at 2.668, 1 Cu at 2.677, 2 Cu at 2.686, 1 Cu at 2.722", "bader_charge_e": -0.08}, {"element": "Cu", "height_ang": -1.28, "neighbours_ang": "2 Ge at 2.500, 1 Cu at 2.514, 3 Cu at 2.525, 1 Cu at 2.554, 1 Ge at 2.578, 1 Cu at 2.616", "bader_charge_e": 0.01}, {"element": "Cu", "height_ang": -1.24, "neighbours_ang": "1 Ge at 2.372, 1 Ge at 2.494, 2 Cu at 2.527, 1 Cu at 2.548, 2 Cu at 2.556, 1 Cu at 2.609, 1 Ge at 2.668", "bader_charge_e": -0.03}, {"element": "Cu", "height_ang": -1.23, "neighbours_ang": "1 Cu at 2.514, 2 Ge at 2.535, 1 Ge at 2.551, 2 Cu at 2.559, 1 Cu at 2.602, 1 Cu at 2.609, 1 Cu at 2.616", "bader_charge_e": 0.04}, {"element": "Ge", "height_ang": -1.13, "neighbours_ang": "1 Cu at 2.372, 2 Cu at 2.564, 1 Cu at 2.578, 2 Cu at 2.585, 1 Cu at 2.632, 1 Cu at 2.659, 1 Cu at 2.668", "bader_charge_e": -0.09}], "cell_ang": [[4.17, 0.0, 0.0], [0.0, 10.464, 0.0], [-2.085, 2.63, 23.454]], "atoms_ang": ["Ge 2.085 10.499 0.762", "Cu 2.085 7.833 0.784", "Cu 2.085 5.224 0.786", "Cu 2.085 2.609 0.798", "Cu 0.000 1.319 1.530", "Cu 0.000 9.167 1.536", "Cu 0.000 6.558 1.533", "Ge 0.000 3.893 1.561", "Ge 2.085 6.577 3.026", "Cu 2.085 3.911 3.055", "Cu 2.085 1.302 3.058", "Cu 2.085 9.150 3.064", "Cu 0.000 7.860 3.789", "Cu 0.000 5.245 3.793", "Cu 0.000 2.636 3.806", "Ge 0.000 10.434 3.826", "Ge 2.085 2.654 5.306", "Cu 2.085 10.452 5.318", "Cu 2.085 7.843 5.321", "Cu 2.085 5.228 5.334", "Cu 0.000 3.938 6.044", "Cu 0.000 1.323 6.074", "Cu 0.000 9.177 6.062", "Ge 0.000 6.511 6.085", "Ge 2.085 9.195 7.559", "Cu 2.085 6.530 7.607", "Cu 2.085 3.921 7.607", "Cu 2.085 1.305 7.605", "Cu 0.000 10.479 8.334", "Cu 0.000 7.864 8.318", "Cu 0.000 5.255 8.277", "Ge 0.000 2.589 8.360", "Ge 2.085 5.273 9.970", "Cu 2.085 2.607 9.873", "Cu 2.085 10.462 9.876", "Cu 2.085 7.846 9.865", "Cu 0.000 6.557 10.474", "Cu 0.000 3.941 10.523", "Cu 0.000 1.332 10.515", "Ge 0.000 9.130 10.625", "Ge 0.000 11.814 12.887", "Cu 0.000 9.148 12.997", "Cu 0.000 6.539 12.988", "Cu 0.000 3.924 13.037", "Cu 2.085 2.634 13.646", "Cu 2.085 10.482 13.636", "Cu 2.085 7.873 13.638", "Ge 2.085 5.208 13.542", "Ge 0.000 7.892 15.152", "Cu 0.000 5.226 15.235", "Cu 0.000 2.617 15.194", "Cu 0.000 10.465 15.178", "Cu 2.085 9.175 15.907", "Cu 2.085 6.560 15.904", "Cu 2.085 3.951 15.905", "Ge 2.085 11.749 15.953", "Ge 0.000 3.969 17.427", "Cu 0.000 11.767 17.449", "Cu 0.000 9.158 17.437", "Cu 0.000 6.543 17.467", "Cu 2.085 5.253 18.178", "Cu 2.085 2.638 18.190", "Cu 2.085 10.492 18.193", "Ge 2.085 7.826 18.206", "Ge 0.000 10.510 19.686", "Cu 0.000 7.845 19.706", "Cu 0.000 5.236 19.719", "Cu 0.000 2.620 19.723", "Cu 2.085 11.794 20.448", "Cu 2.085 9.179 20.454", "Cu 2.085 6.570 20.456", "Ge 2.085 3.904 20.485", "Ge 0.000 6.588 21.951", "Cu 0.000 3.922 21.978", "Cu 0.000 11.777 21.975", "Cu 0.000 9.161 21.982", "Cu 2.085 7.872 22.714", "Cu 2.085 5.256 22.725", "Cu 2.085 2.647 22.728", "Ge 2.085 10.445 22.750"]}}, "free_path": "It leapt 1.2 Å sideways between two points, past a ridge that wasn't calculated, so it gives no barrier.", "perfect_crystal_r2SCAN": {"space_group": "Pmmn (59)", "unstrained_cell_to_which_the_indices_refer": {"a_ang": 5.235, "b_ang": 4.17, "c_ang": 4.53, "alpha": 90.0, "beta": 90.0, "gamma": 90.0}, "bulk_modulus_at_fixed_shape_and_sites_GPa": 144, "atoms": [{"element": "Ge", "neighbours_ang": "4 Cu at 2.564, 2 Cu at 2.574, 2 Cu at 2.591, 2 Cu at 2.618, 2 Cu at 2.666", "bader_charge_e": -0.11}, {"element": "Cu", "neighbours_ang": "2 Cu at 2.557, 2 Ge at 2.564, 1 Ge at 2.574, 2 Cu at 2.586, 1 Cu at 2.602, 1 Cu at 2.609, 1 Cu at 2.615, 1 Cu at 2.632, 1 Ge at 2.666", "bader_charge_e": 0.03}, {"element": "Cu", "neighbours_ang": "4 Cu at 2.586, 2 Ge at 2.591, 2 Cu at 2.609, 2 Cu at 2.615, 2 Ge at 2.618", "bader_charge_e": 0.04}]}, "run_times": ["r²SCAN relaxation of the perfect crystal, in the DFT code (8 atoms): 135 s on 8 vCPUs (AMD EPYC).", "a search of paths of slip on the learned potential PET-MAD (48 atoms): 106 s on 16 vCPUs (Intel Xeon).", "r²SCAN single points of the perfect crystal, in the DFT code (80 atoms): 2,011 s on 8 vCPUs (Intel Xeon).", "r²SCAN relaxations and single points along a slip, in the DFT code, 24 runs (80 atoms): 774 to 3,695 s each on 16 vCPUs (AMD EPYC, Intel Xeon).", "PBEsol search for the perfect crystal's volume, in the DFT code (8 atoms): 39 s on 8 vCPUs (AMD EPYC).", "PBEsol single points on r²SCAN's structures, in the DFT code, 3 runs (80 atoms): 336 to 735 s each on 16 vCPUs (AMD EPYC, Intel Xeon).", "RPBE search for the perfect crystal's volume, in the DFT code (8 atoms): 53 s on 8 vCPUs (AMD EPYC).", "RPBE single points on r²SCAN's structures, in the DFT code, 3 runs (80 atoms): 304 to 973 s each on 16 vCPUs (Intel Xeon).", "LDA search for the perfect crystal's volume, in the DFT code (8 atoms): 39 s on 8 vCPUs (AMD EPYC).", "LDA single points on r²SCAN's structures, in the DFT code, 3 runs (80 atoms): 352 to 771 s each on 16 vCPUs (AMD EPYC, Intel Xeon)."]}